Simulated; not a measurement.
{"formula": "HfTcSn", "space_group": "I4/mmm", "property": "Bader charges", "method": {"name": "r²SCAN, with Bader's analysis of the density", "program": "our DFT code", "known_error": "In our tests on over 100 crystals, our DFT code's and VASP's mean charges of an element differed by 0.01 e in the median, and by about 0.3 e at most, in perchlorates, where our DFT code's match a calculation with all the electrons."}, "notes": ["A Bader charge is not an oxidation state: in a salt it's usually smaller, and in an alloy it also counts how the atoms share the space.", "Our own script averages the atoms' charges, and gives any maximum of the density on a bond between two like atoms of a non-metal or metalloid to those atoms.", "Electrons between the atoms, as in an electride, count as an atom's unless the density has a maximum there.", "The values leave out spin–orbit coupling."], "structure": {"cell": {"a": 4.336, "c": 13.133}, "sites": [["Hf", "4e", 0, 0, 0.1288], ["Tc", "4c", 0, 0.5, 0], ["Sn", "4e", 0, 0, 0.3645]], "relaxed_in": "r²SCAN", "starting_structure": "a guess, made by putting other elements into another crystal's structure, and relaxing or resizing it with learned potentials"}, "values": {"mean_charges_e": {"Hf": 1.48, "Tc": -0.83, "Sn": -0.65}, "mean_basin_volumes_Å3": {"Hf": 15.7, "Tc": 18.8, "Sn": 27.2}}, "ground_state": {"method": "r²SCAN", "program": "our DFT code", "energy_above_hull_meV_per_atom": 0, "magnetic_order": "none"}, "run_times": {"this_property": ["Our DFT code, r²SCAN single point with Bader charges (6 atoms, 800 k-points): 23 s on 4 vCPUs (Intel Xeon)."]}}